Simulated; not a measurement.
{"formula": "Sc5Sn3As", "space_group": "P6_3/mcm", "property": "Bader charges", "method": {"name": "r²SCAN, with Bader's analysis of the density", "program": "our DFT code", "known_error": "In our tests on over 100 crystals, our DFT code's and VASP's mean charges of an element differed by 0.01 e in the median, and by about 0.3 e at most, in perchlorates, where our DFT code's match a calculation with all the electrons."}, "notes": ["Sites are numbered by element in the order of the structure's list, and are given only where an element's atoms differ by 0.05 e or more.", "A Bader charge is not an oxidation state: in a salt it's usually smaller, and in an alloy it also counts how the atoms share the space.", "Our own script averages the atoms' charges, and gives any maximum of the density on a bond between two like atoms of a non-metal or metalloid to those atoms.", "Electrons between the atoms, as in an electride, count as an atom's unless the density has a maximum there.", "The values leave out spin–orbit coupling."], "caution": "The crystal's structure or ground state is in some doubt; see the notes after the results.", "values": {"mean_charges_e": {"Sc": 1.45, "Sn": -1.89, "As": -1.59}, "charges_of_unlike_sites_e": {"Sc1": 1.37, "Sc2": 1.51}, "mean_basin_volumes_Å3": {"Sc": 12.7, "Sn": 37.3, "As": 25.3}}, "structure": {"cell": {"a": 8.635, "c": 6.212}, "sites": [["Sc", "4d", "1/3", "2/3", 0], ["Sc", "6g", 0.2492, 0, 0.25], ["Sn", "6g", 0.6018, 0, 0.25], ["As", "2b", 0, 0, 0]], "relaxed_in": "r²SCAN", "starting_structure": "a guess, made by putting other elements into another crystal's structure, and relaxing or resizing it with learned potentials"}, "ground_state": {"method": "r²SCAN", "program": "our DFT code", "energy_above_hull_meV_per_atom": 0, "magnetic_order": "antiferromagnetic"}, "notes_on_the_results": {"notes": ["The remaining notes are on the crystal's structure and ground state.", "Only some starts reach its moments, and DFT often gives such a metal moments that the real one lacks, so this one's may not be real."]}, "run_times": {"this_property": ["Our DFT code, r²SCAN single point with Bader charges (18 atoms, 288 k-points, spin-polarised): 1.9 min on 16 vCPUs (AMD EPYC)."]}}